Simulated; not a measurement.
{"series": "Wet etching by HO₂⁻, as an oxidant, with 3 further water molecules: Ge–H, with H or GeH₃ on the centre", "what_changes": "the number of GeH₃ groups on the centre", "about": "These values are gathered from the members' own records, and the series may have further members that aren't given here. A pair of members is compared in the methods that have both. The methods disagree on it if two put it in opposite orders, each by more than any stated margin, and it's otherwise too close to tell if one is within that margin. Signs are counted likewise. A percentage is null where the mean size is within the margin. Agreement between methods doesn't show that they're right.", "quantities": [{"quantity": "the free-energy barrier at 25 °C, in kJ/mol, as the largest rise from the separate reactants, their complex or an intermediate", "methods_and_checks": ["Each cluster is a free molecule, whose name gives the bond that breaks after a dash, or as atoms 1 and 2 of its SMILES, and one step's rate isn't a film's etch rate. The functionals' values are def2-TZVPD single points by PySCF 2.15.1, in SMD water unless another continuum is named, on B3LYP-D4's structures, which a learned potential proposed, and with B3LYP-D4's vibrations. Any CCSD(T) is Psi4 1.11's DLPNO, with MP2's correction to the basis limit and ωB97M-V's solvation. The separate reactants are the cluster alone, and the etchant with its waters, each at 1 mol/L but for water, which is pure. Every method's barrier is along the path whose top is the lowest found by ωB97M-V, though it may start from a minimum beside that path, and every method's highest free energy is on that same path, which needn't be the lowest by the other methods. These calculations missed their check against measurements. ωB97M-V's barriers are 13 kJ/mol (17%) off on average for molecules in water, and order 49 of 53 clearly different pairs rightly, but its differences are about as far off as the measured ones are large. Against films' etch rates it's 27 kJ/mol (30%) off for Si, Ge and their compounds, and 44 (54%) too low for metals' oxides. It orders only 24 of 35 clear pairs of films rightly, and wrongly makes nitride faster than silica in dilute HF, and Ge slower than Si in H₂O₂.", "In our oxidations by peroxides, ωB97M-V is on average 14 kJ/mol (about 12% of the barrier) above CCSD(T) at 100 highest saddles whose O–O is over 1.7 Å, by up to 49, but on average level with it at 292 shorter ones. So a barrier with a long O–O is probably too high, and its choice between two mechanisms with unlike O–O lengths is unreliable.", "The products' complex is the lowest oxidised form that was found, which may lie further steps beyond the last saddle."], "members": [{"member": "GeH₃–H", "note": "Oxidation in one step.", "ωB97M-V": 152.9, "PBE0-D3(BJ)": 128.0, "r²SCAN-D4": 97.7, "LC-ωPBE-D3(BJ)": 178.5, "CCSD(T)": 131.6, "ωB97M-V in C-PCM": 159.8}, {"member": "GeH₂(GeH₃)–H", "note": "Oxidation in one step.", "ωB97M-V": 153.3, "PBE0-D3(BJ)": 126.6, "r²SCAN-D4": 94.8, "LC-ωPBE-D3(BJ)": 178.6, "ωB97M-V in C-PCM": 165.3}, {"member": "GeH(GeH₃)₂–H", "note": "Oxidation in one step. Its record lists a doubt.", "ωB97M-V": 146.9, "PBE0-D3(BJ)": 121.6, "r²SCAN-D4": 85.7, "LC-ωPBE-D3(BJ)": 173.0, "CCSD(T)": 121.4, "ωB97M-V in C-PCM": 155.1}, {"member": "Ge(GeH₃)₃–H", "note": "Oxidation in one step.", "ωB97M-V": 141.0, "PBE0-D3(BJ)": 116.1, "r²SCAN-D4": 80.6, "LC-ωPBE-D3(BJ)": 166.3, "ωB97M-V in C-PCM": 148.2}], "agreement": {"margin": 4.0, "all methods": {"on_each_member's_sign": {"agree": 4, "disagree": 0}, "on_each_pair's_order": {"agree": 5, "disagree": 0, "too_close_to_tell": 1}}, "PBE0-D3(BJ) against ωB97M-V": {"on_each_member's_sign": {"agree": 4, "disagree": 0}, "on_each_pair's_order": {"agree": 5, "disagree": 0, "too_close_to_tell": 1}, "mean_difference": -25.5, "mean_absolute_difference_as_percent_of_the_mean_size": 17.1, "mean_absolute_difference_in_changes_between_members_as_percent_of_their_mean_size": 13.5}, "r²SCAN-D4 against ωB97M-V": {"on_each_member's_sign": {"agree": 4, "disagree": 0}, "on_each_pair's_order": {"agree": 5, "disagree": 0, "too_close_to_tell": 1}, "mean_difference": -58.8, "mean_absolute_difference_as_percent_of_the_mean_size": 39.6, "mean_absolute_difference_in_changes_between_members_as_percent_of_their_mean_size": 46.4}, "LC-ωPBE-D3(BJ) against ωB97M-V": {"on_each_member's_sign": {"agree": 4, "disagree": 0}, "on_each_pair's_order": {"agree": 5, "disagree": 0, "too_close_to_tell": 1}, "mean_difference": 25.6, "mean_absolute_difference_as_percent_of_the_mean_size": 17.2, "mean_absolute_difference_in_changes_between_members_as_percent_of_their_mean_size": 6.3}, "ωB97M-V in C-PCM against ωB97M-V": {"on_each_member's_sign": {"agree": 4, "disagree": 0}, "on_each_pair's_order": {"agree": 5, "disagree": 0, "too_close_to_tell": 1}, "mean_difference": 8.57, "mean_absolute_difference_as_percent_of_the_mean_size": 5.8, "mean_absolute_difference_in_changes_between_members_as_percent_of_their_mean_size": 38.0}, "CCSD(T) against ωB97M-V": {"on_each_member's_sign": {"agree": 2, "disagree": 0}, "on_each_pair's_order": {"agree": 1, "disagree": 0}, "mean_difference": -23.4, "mean_absolute_difference_as_percent_of_the_mean_size": 15.6, "mean_absolute_difference_in_changes_between_members_as_percent_of_their_mean_size": 70.0}}}, {"quantity": "the path's highest free energy above the separate reactants at 25 °C, in kJ/mol", "methods_and_checks": ["Each cluster is a free molecule, whose name gives the bond that breaks after a dash, or as atoms 1 and 2 of its SMILES, and one step's rate isn't a film's etch rate. The functionals' values are def2-TZVPD single points by PySCF 2.15.1, in SMD water unless another continuum is named, on B3LYP-D4's structures, which a learned potential proposed, and with B3LYP-D4's vibrations. Any CCSD(T) is Psi4 1.11's DLPNO, with MP2's correction to the basis limit and ωB97M-V's solvation. The separate reactants are the cluster alone, and the etchant with its waters, each at 1 mol/L but for water, which is pure. Every method's barrier is along the path whose top is the lowest found by ωB97M-V, though it may start from a minimum beside that path, and every method's highest free energy is on that same path, which needn't be the lowest by the other methods. These calculations missed their check against measurements. ωB97M-V's barriers are 13 kJ/mol (17%) off on average for molecules in water, and order 49 of 53 clearly different pairs rightly, but its differences are about as far off as the measured ones are large. Against films' etch rates it's 27 kJ/mol (30%) off for Si, Ge and their compounds, and 44 (54%) too low for metals' oxides. It orders only 24 of 35 clear pairs of films rightly, and wrongly makes nitride faster than silica in dilute HF, and Ge slower than Si in H₂O₂.", "In our oxidations by peroxides, ωB97M-V is on average 14 kJ/mol (about 12% of the barrier) above CCSD(T) at 100 highest saddles whose O–O is over 1.7 Å, by up to 49, but on average level with it at 292 shorter ones. So a barrier with a long O–O is probably too high, and its choice between two mechanisms with unlike O–O lengths is unreliable.", "The products' complex is the lowest oxidised form that was found, which may lie further steps beyond the last saddle."], "members": [{"member": "GeH₃–H", "ωB97M-V": 152.9, "PBE0-D3(BJ)": 128.0, "r²SCAN-D4": 97.7, "LC-ωPBE-D3(BJ)": 178.5, "CCSD(T)": 131.6, "ωB97M-V in C-PCM": 159.8}, {"member": "GeH₂(GeH₃)–H", "ωB97M-V": 153.3, "PBE0-D3(BJ)": 126.6, "r²SCAN-D4": 94.8, "LC-ωPBE-D3(BJ)": 178.6, "ωB97M-V in C-PCM": 165.3}, {"member": "GeH(GeH₃)₂–H", "ωB97M-V": 146.9, "PBE0-D3(BJ)": 121.6, "r²SCAN-D4": 85.7, "LC-ωPBE-D3(BJ)": 173.0, "CCSD(T)": 121.4, "ωB97M-V in C-PCM": 155.1}, {"member": "Ge(GeH₃)₃–H", "ωB97M-V": 141.0, "PBE0-D3(BJ)": 116.1, "r²SCAN-D4": 80.6, "LC-ωPBE-D3(BJ)": 166.3, "ωB97M-V in C-PCM": 148.2}], "agreement": {"margin": 4.0, "all methods": {"on_each_member's_sign": {"agree": 4, "disagree": 0}, "on_each_pair's_order": {"agree": 5, "disagree": 0, "too_close_to_tell": 1}}, "PBE0-D3(BJ) against ωB97M-V": {"on_each_member's_sign": {"agree": 4, "disagree": 0}, "on_each_pair's_order": {"agree": 5, "disagree": 0, "too_close_to_tell": 1}, "mean_difference": -25.5, "mean_absolute_difference_as_percent_of_the_mean_size": 17.1, "mean_absolute_difference_in_changes_between_members_as_percent_of_their_mean_size": 13.5}, "r²SCAN-D4 against ωB97M-V": {"on_each_member's_sign": {"agree": 4, "disagree": 0}, "on_each_pair's_order": {"agree": 5, "disagree": 0, "too_close_to_tell": 1}, "mean_difference": -58.8, "mean_absolute_difference_as_percent_of_the_mean_size": 39.6, "mean_absolute_difference_in_changes_between_members_as_percent_of_their_mean_size": 46.4}, "LC-ωPBE-D3(BJ) against ωB97M-V": {"on_each_member's_sign": {"agree": 4, "disagree": 0}, "on_each_pair's_order": {"agree": 5, "disagree": 0, "too_close_to_tell": 1}, "mean_difference": 25.6, "mean_absolute_difference_as_percent_of_the_mean_size": 17.2, "mean_absolute_difference_in_changes_between_members_as_percent_of_their_mean_size": 6.3}, "ωB97M-V in C-PCM against ωB97M-V": {"on_each_member's_sign": {"agree": 4, "disagree": 0}, "on_each_pair's_order": {"agree": 5, "disagree": 0, "too_close_to_tell": 1}, "mean_difference": 8.57, "mean_absolute_difference_as_percent_of_the_mean_size": 5.8, "mean_absolute_difference_in_changes_between_members_as_percent_of_their_mean_size": 38.0}, "CCSD(T) against ωB97M-V": {"on_each_member's_sign": {"agree": 2, "disagree": 0}, "on_each_pair's_order": {"agree": 1, "disagree": 0}, "mean_difference": -23.4, "mean_absolute_difference_as_percent_of_the_mean_size": 15.6, "mean_absolute_difference_in_changes_between_members_as_percent_of_their_mean_size": 70.0}}}]}